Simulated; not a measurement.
{"series": "Wet etching of SiH₃–SiH₃ by OH⁻", "what_changes": "the number of explicit waters", "about": "These values are gathered from the members' own records, and the series may have further members that aren't given here. A pair of members is compared in the methods that have both. The methods disagree on it if two put it in opposite orders, each by more than any stated margin, and it's otherwise too close to tell if one is within that margin. Signs are counted likewise. A percentage is null where the mean size is within the margin. Agreement between methods doesn't show that they're right.", "quantities": [{"quantity": "the free-energy barrier at 25 °C, in kJ/mol, as the largest rise from the separate reactants, their complex or an intermediate", "methods_and_checks": ["Each cluster is a free molecule, whose name gives the bond that breaks after a dash, or as atoms 1 and 2 of its SMILES, and one step's rate isn't a film's etch rate. The functionals' values are def2-TZVPD single points by PySCF 2.15.1, in SMD water unless another continuum is named, on B3LYP-D4's structures, which a learned potential proposed, and with B3LYP-D4's vibrations. Any CCSD(T) is Psi4 1.11's DLPNO, with MP2's correction to the basis limit and ωB97M-V's solvation. The separate reactants are the cluster alone, and the etchant with its waters, each at 1 mol/L but for water, which is pure. Every method's barrier is along the path whose top is the lowest found by ωB97M-V, though it may start from a minimum beside that path, and every method's highest free energy is on that same path, which needn't be the lowest by the other methods. These calculations missed their check against measurements. ωB97M-V's barriers are 13 kJ/mol (17%) off on average for molecules in water, and order 49 of 53 clearly different pairs rightly, but its differences are about as far off as the measured ones are large. Against films' etch rates it's 27 kJ/mol (30%) off for Si, Ge and their compounds, and 44 (54%) too low for metals' oxides. It orders only 24 of 35 clear pairs of films rightly, and wrongly makes nitride faster than silica in dilute HF, and Ge slower than Si in H₂O₂.", {"for": ["no further water molecules", "1 further water molecule"], "about": "The continuum alone hydrates a small ion too weakly, so with few waters the separate reactants lie too high, by tens of kJ/mol where there are none, and the levels above them are too low. The barrier can still be much higher, with so little water to carry a proton or hydrate the group that leaves."}, "Water's own path also runs in such a bath, so a barrier above water's doesn't mean that this etchant slows the step."], "members": [{"member": "no further water molecules", "note": "Associative. Its record lists a doubt.", "ωB97M-V": 27.8, "PBE0-D3(BJ)": 30.7, "r²SCAN-D4": 25.4, "LC-ωPBE-D3(BJ)": 33.1, "CCSD(T)": 31.5, "ωB97M-V in C-PCM": 18.6}, {"member": "1 further water molecule", "note": "Associative.", "ωB97M-V": 35.1, "PBE0-D3(BJ)": 37.8, "r²SCAN-D4": 34.1, "LC-ωPBE-D3(BJ)": 40.0, "CCSD(T)": 39.9, "ωB97M-V in C-PCM": 30.5}, {"member": "2 further water molecules", "note": "Associative.", "ωB97M-V": 37.6, "PBE0-D3(BJ)": 40.5, "r²SCAN-D4": 37.8, "LC-ωPBE-D3(BJ)": 42.1, "CCSD(T)": 42.2, "ωB97M-V in C-PCM": 34.6}, {"member": "3 further water molecules", "note": "Associative.", "ωB97M-V": 50.4, "PBE0-D3(BJ)": 53.5, "r²SCAN-D4": 49.5, "LC-ωPBE-D3(BJ)": 57.0, "CCSD(T)": 56.0, "ωB97M-V in C-PCM": 43.5}, {"member": "4 further water molecules", "note": "Associative.", "ωB97M-V": 49.9, "PBE0-D3(BJ)": 53.0, "r²SCAN-D4": 55.4, "LC-ωPBE-D3(BJ)": 67.4, "CCSD(T)": 58.8, "ωB97M-V in C-PCM": 41.3}, {"member": "6 further water molecules", "note": "Associative.", "ωB97M-V": 55.1, "PBE0-D3(BJ)": 54.4, "r²SCAN-D4": 56.9, "LC-ωPBE-D3(BJ)": 68.4, "CCSD(T)": 63.3, "ωB97M-V in C-PCM": 47.7}], "agreement": {"margin": 4.0, "all methods": {"on_each_member's_sign": {"agree": 6, "disagree": 0}, "on_each_pair's_order": {"agree": 11, "disagree": 0, "too_close_to_tell": 4}}, "PBE0-D3(BJ) against ωB97M-V": {"on_each_member's_sign": {"agree": 6, "disagree": 0}, "on_each_pair's_order": {"agree": 11, "disagree": 0, "too_close_to_tell": 4}, "mean_difference": 2.33, "mean_absolute_difference_as_percent_of_the_mean_size": 6.0, "mean_absolute_difference_in_changes_between_members_as_percent_of_their_mean_size": 10.4}, "r²SCAN-D4 against ωB97M-V": {"on_each_member's_sign": {"agree": 6, "disagree": 0}, "on_each_pair's_order": {"agree": 12, "disagree": 0, "too_close_to_tell": 3}, "mean_difference": 0.533, "mean_absolute_difference_as_percent_of_the_mean_size": 4.6, "mean_absolute_difference_in_changes_between_members_as_percent_of_their_mean_size": 25.2}, "LC-ωPBE-D3(BJ) against ωB97M-V": {"on_each_member's_sign": {"agree": 6, "disagree": 0}, "on_each_pair's_order": {"agree": 12, "disagree": 0, "too_close_to_tell": 3}, "mean_difference": 8.68, "mean_absolute_difference_as_percent_of_the_mean_size": 20.4, "mean_absolute_difference_in_changes_between_members_as_percent_of_their_mean_size": 47.0}, "CCSD(T) against ωB97M-V": {"on_each_member's_sign": {"agree": 6, "disagree": 0}, "on_each_pair's_order": {"agree": 13, "disagree": 0, "too_close_to_tell": 2}, "mean_difference": 5.97, "mean_absolute_difference_as_percent_of_the_mean_size": 14.0, "mean_absolute_difference_in_changes_between_members_as_percent_of_their_mean_size": 19.3}, "ωB97M-V in C-PCM against ωB97M-V": {"on_each_member's_sign": {"agree": 6, "disagree": 0}, "on_each_pair's_order": {"agree": 13, "disagree": 0, "too_close_to_tell": 2}, "mean_difference": -6.62, "mean_absolute_difference_as_percent_of_the_mean_size": 15.5, "mean_absolute_difference_in_changes_between_members_as_percent_of_their_mean_size": 22.3}}}, {"quantity": "the path's highest free energy above the separate reactants at 25 °C, in kJ/mol", "methods_and_checks": ["Each cluster is a free molecule, whose name gives the bond that breaks after a dash, or as atoms 1 and 2 of its SMILES, and one step's rate isn't a film's etch rate. The functionals' values are def2-TZVPD single points by PySCF 2.15.1, in SMD water unless another continuum is named, on B3LYP-D4's structures, which a learned potential proposed, and with B3LYP-D4's vibrations. Any CCSD(T) is Psi4 1.11's DLPNO, with MP2's correction to the basis limit and ωB97M-V's solvation. The separate reactants are the cluster alone, and the etchant with its waters, each at 1 mol/L but for water, which is pure. Every method's barrier is along the path whose top is the lowest found by ωB97M-V, though it may start from a minimum beside that path, and every method's highest free energy is on that same path, which needn't be the lowest by the other methods. These calculations missed their check against measurements. ωB97M-V's barriers are 13 kJ/mol (17%) off on average for molecules in water, and order 49 of 53 clearly different pairs rightly, but its differences are about as far off as the measured ones are large. Against films' etch rates it's 27 kJ/mol (30%) off for Si, Ge and their compounds, and 44 (54%) too low for metals' oxides. It orders only 24 of 35 clear pairs of films rightly, and wrongly makes nitride faster than silica in dilute HF, and Ge slower than Si in H₂O₂.", {"for": ["no further water molecules", "1 further water molecule"], "about": "The continuum alone hydrates a small ion too weakly, so with few waters the separate reactants lie too high, by tens of kJ/mol where there are none, and the levels above them are too low. The barrier can still be much higher, with so little water to carry a proton or hydrate the group that leaves."}, "Water's own path also runs in such a bath, so a barrier above water's doesn't mean that this etchant slows the step."], "members": [{"member": "no further water molecules", "ωB97M-V": 27.8, "PBE0-D3(BJ)": 30.7, "r²SCAN-D4": 25.4, "LC-ωPBE-D3(BJ)": 33.1, "CCSD(T)": 31.5, "ωB97M-V in C-PCM": 18.6}, {"member": "1 further water molecule", "ωB97M-V": 35.1, "PBE0-D3(BJ)": 37.8, "r²SCAN-D4": 34.1, "LC-ωPBE-D3(BJ)": 40.0, "CCSD(T)": 39.9, "ωB97M-V in C-PCM": 30.5}, {"member": "2 further water molecules", "ωB97M-V": 37.6, "PBE0-D3(BJ)": 40.5, "r²SCAN-D4": 37.8, "LC-ωPBE-D3(BJ)": 42.1, "CCSD(T)": 42.2, "ωB97M-V in C-PCM": 34.6}, {"member": "3 further water molecules", "ωB97M-V": 50.4, "PBE0-D3(BJ)": 53.5, "r²SCAN-D4": 49.5, "LC-ωPBE-D3(BJ)": 57.0, "CCSD(T)": 56.0, "ωB97M-V in C-PCM": 43.5}, {"member": "4 further water molecules", "ωB97M-V": 49.9, "PBE0-D3(BJ)": 53.0, "r²SCAN-D4": 55.4, "LC-ωPBE-D3(BJ)": 67.4, "CCSD(T)": 58.8, "ωB97M-V in C-PCM": 41.3}, {"member": "6 further water molecules", "ωB97M-V": 55.1, "PBE0-D3(BJ)": 54.4, "r²SCAN-D4": 56.9, "LC-ωPBE-D3(BJ)": 68.4, "CCSD(T)": 63.3, "ωB97M-V in C-PCM": 47.7}], "agreement": {"margin": 4.0, "all methods": {"on_each_member's_sign": {"agree": 6, "disagree": 0}, "on_each_pair's_order": {"agree": 11, "disagree": 0, "too_close_to_tell": 4}}, "PBE0-D3(BJ) against ωB97M-V": {"on_each_member's_sign": {"agree": 6, "disagree": 0}, "on_each_pair's_order": {"agree": 11, "disagree": 0, "too_close_to_tell": 4}, "mean_difference": 2.33, "mean_absolute_difference_as_percent_of_the_mean_size": 6.0, "mean_absolute_difference_in_changes_between_members_as_percent_of_their_mean_size": 10.4}, "r²SCAN-D4 against ωB97M-V": {"on_each_member's_sign": {"agree": 6, "disagree": 0}, "on_each_pair's_order": {"agree": 12, "disagree": 0, "too_close_to_tell": 3}, "mean_difference": 0.533, "mean_absolute_difference_as_percent_of_the_mean_size": 4.6, "mean_absolute_difference_in_changes_between_members_as_percent_of_their_mean_size": 25.2}, "LC-ωPBE-D3(BJ) against ωB97M-V": {"on_each_member's_sign": {"agree": 6, "disagree": 0}, "on_each_pair's_order": {"agree": 12, "disagree": 0, "too_close_to_tell": 3}, "mean_difference": 8.68, "mean_absolute_difference_as_percent_of_the_mean_size": 20.4, "mean_absolute_difference_in_changes_between_members_as_percent_of_their_mean_size": 47.0}, "CCSD(T) against ωB97M-V": {"on_each_member's_sign": {"agree": 6, "disagree": 0}, "on_each_pair's_order": {"agree": 13, "disagree": 0, "too_close_to_tell": 2}, "mean_difference": 5.97, "mean_absolute_difference_as_percent_of_the_mean_size": 14.0, "mean_absolute_difference_in_changes_between_members_as_percent_of_their_mean_size": 19.3}, "ωB97M-V in C-PCM against ωB97M-V": {"on_each_member's_sign": {"agree": 6, "disagree": 0}, "on_each_pair's_order": {"agree": 13, "disagree": 0, "too_close_to_tell": 2}, "mean_difference": -6.62, "mean_absolute_difference_as_percent_of_the_mean_size": 15.5, "mean_absolute_difference_in_changes_between_members_as_percent_of_their_mean_size": 22.3}}}]}